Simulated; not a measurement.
{"series": "added HX (4.1 per nm²), on a rearranged form of amorphous SiO₂ with OH", "what_changes": "the halogen X", "about": "These values are gathered from the members' own records, and the series may have further members that aren't given here. A pair of members is compared in the methods that have both. The methods disagree on it if two put it in opposite orders, each by more than any stated margin, and it's otherwise too close to tell if one is within that margin. Signs are counted likewise. A percentage is null where the mean size is within the margin. Agreement between methods doesn't show that they're right.", "quantities": [{"quantity": "the mean energy of HX(g) → HX(surface, split or whole), in eV", "methods_and_checks": ["r²SCAN+rVV10, on the lowest structures that a search on learned potentials and DFT's relaxations found. A mean or a change counts from the starting surface. RPBE, rev-vdW-DF2 and HSE06 are single points on the r²SCAN+rVV10 structures and lattice, and of those only rev-vdW-DF2 has dispersion. The cell keeps the untreated lattice, so a modified layer can be strained. Energies have no zero-point, thermal or spin–orbit terms, and none is a barrier. These values haven't been checked against measurements. The starting surface is a rearranged form, which a search with nothing added found below the surface as it was first made."], "members": [{"member": "F", "note": "Back bonds broken in the cell: 6. Added atoms that lie beneath a neighbour, other than H on N, O or a halogen: 0. Atoms other than H, N, O, S and halogens that lie over 1.2 Å from the starting places that they best match: 3 Si (up to 2.3 Å). Still whole: 0 of the 6 HF. These changes count from the rearranged start. Of the back bonds of the surface as it was first made it breaks fewer (4), so some may only undo that rearrangement. New bonds to the starting surface's terminal groups aren't counted, though those can take part. Formed, and still on the surface: 3 H₂O.", "r²SCAN+rVV10": -1.0, "RPBE": -0.66, "rev-vdW-DF2": -0.9, "HSE06": -0.83}, {"member": "Cl", "note": "Back bonds broken in the cell: 3. Added atoms that lie beneath a neighbour, other than H on N, O or a halogen: 0. Atoms other than H, N, O, S and halogens that lie over 1.2 Å from the starting places that they best match: 2 Si (up to 2.3 Å). Still whole: 2 of the 6 HCl. New bonds to the starting surface's terminal groups aren't counted, though those can take part. Formed, and still on the surface: 1 H₃O⁺.", "r²SCAN+rVV10": -0.51, "RPBE": -0.17, "rev-vdW-DF2": -0.47, "HSE06": -0.35}], "agreement": {"margin": 0.03, "all methods": {"on_each_member's_sign": {"agree": 2, "disagree": 0}, "on_each_pair's_order": {"agree": 1, "disagree": 0}}, "RPBE against r²SCAN+rVV10": {"on_each_member's_sign": {"agree": 2, "disagree": 0}, "on_each_pair's_order": {"agree": 1, "disagree": 0}, "mean_difference": 0.34, "mean_absolute_difference_as_percent_of_the_mean_size": 45.0, "mean_absolute_difference_in_changes_between_members_as_percent_of_their_mean_size": 0.0}, "rev-vdW-DF2 against r²SCAN+rVV10": {"on_each_member's_sign": {"agree": 2, "disagree": 0}, "on_each_pair's_order": {"agree": 1, "disagree": 0}, "mean_difference": 0.07, "mean_absolute_difference_as_percent_of_the_mean_size": 9.3, "mean_absolute_difference_in_changes_between_members_as_percent_of_their_mean_size": 12.2}, "HSE06 against r²SCAN+rVV10": {"on_each_member's_sign": {"agree": 2, "disagree": 0}, "on_each_pair's_order": {"agree": 1, "disagree": 0}, "mean_difference": 0.165, "mean_absolute_difference_as_percent_of_the_mean_size": 21.9, "mean_absolute_difference_in_changes_between_members_as_percent_of_their_mean_size": 2.0}}}, {"quantity": "the rise of the vacuum level over the slab's inside, in eV", "methods_and_checks": ["r²SCAN+rVV10, on the lowest structures that a search on learned potentials and DFT's relaxations found. A mean or a change counts from the starting surface. RPBE, rev-vdW-DF2 and HSE06 are single points on the r²SCAN+rVV10 structures and lattice, and of those only rev-vdW-DF2 has dispersion. The cell keeps the untreated lattice, so a modified layer can be strained. Energies have no zero-point, thermal or spin–orbit terms, and none is a barrier. These values haven't been checked against measurements. The starting surface is a rearranged form, which a search with nothing added found below the surface as it was first made. A rebuilt layer's shift of levels depends on the structure that its search ended in, which all the methods share. In 76 such layers a second search moved it by a mean 22% (0.24 eV) in r²SCAN+rVV10, and by up to 2 eV, with a change of sign. It moved 78 plain overlayers' shifts by a mean 4%, and seven of those by 0.05 to 0.5 eV."], "members": [{"member": "F", "r²SCAN+rVV10": 0.36, "RPBE": 0.35, "rev-vdW-DF2": 0.35, "HSE06": 0.37}, {"member": "Cl", "r²SCAN+rVV10": 0.54, "RPBE": 0.56, "rev-vdW-DF2": 0.51, "HSE06": 0.54}], "agreement": {"margin": 0.03, "all methods": {"on_each_member's_sign": {"agree": 2, "disagree": 0}, "on_each_pair's_order": {"agree": 1, "disagree": 0}}, "RPBE against r²SCAN+rVV10": {"on_each_member's_sign": {"agree": 2, "disagree": 0}, "on_each_pair's_order": {"agree": 1, "disagree": 0}, "mean_difference": 0.005, "mean_absolute_difference_as_percent_of_the_mean_size": 3.3, "mean_absolute_difference_in_changes_between_members_as_percent_of_their_mean_size": 16.7}, "rev-vdW-DF2 against r²SCAN+rVV10": {"on_each_member's_sign": {"agree": 2, "disagree": 0}, "on_each_pair's_order": {"agree": 1, "disagree": 0}, "mean_difference": -0.02, "mean_absolute_difference_as_percent_of_the_mean_size": 4.4, "mean_absolute_difference_in_changes_between_members_as_percent_of_their_mean_size": 11.1}, "HSE06 against r²SCAN+rVV10": {"on_each_member's_sign": {"agree": 2, "disagree": 0}, "on_each_pair's_order": {"agree": 1, "disagree": 0}, "mean_difference": 0.005, "mean_absolute_difference_as_percent_of_the_mean_size": 1.1, "mean_absolute_difference_in_changes_between_members_as_percent_of_their_mean_size": 5.6}}}, {"quantity": "the energy to take off H₂O(g), in eV", "methods_and_checks": ["r²SCAN+rVV10. Each value is one local removal from the lowest structure that a search found, with ligands from within 5 Å. What stays behind was only relaxed, so a value is an upper bound, and can jump by several eV between members with the atom that was within reach and how well its hole heals. All the methods share those structures, so their agreement doesn't make such a jump a trend in etching. None has been checked against a measurement. RPBE, rev-vdW-DF2 and HSE06 are single points on the r²SCAN+rVV10 structures and lattice, and of those only rev-vdW-DF2 has dispersion. The cell keeps the untreated lattice, so a modified layer can be strained. Energies have no zero-point, thermal or spin–orbit terms, and none is a barrier."], "members": [{"member": "F", "note": "Bonds cut: none. It had 2 of its 2 ligands already.", "r²SCAN+rVV10": 0.82, "RPBE": 0.45, "rev-vdW-DF2": 0.8, "HSE06": 0.67}, {"member": "Cl", "note": "Bonds cut: 1 Si–O and 1 Cl–H. It had 1 of its 2 ligands, and took 1 from other atoms.", "r²SCAN+rVV10": 0.9, "RPBE": 0.52, "rev-vdW-DF2": 0.83, "HSE06": 0.77}], "agreement": {"margin": 0.03, "all methods": {"on_each_member's_sign": {"agree": 2, "disagree": 0}, "on_each_pair's_order": {"agree": 0, "disagree": 0, "too_close_to_tell": 1}}, "RPBE against r²SCAN+rVV10": {"on_each_member's_sign": {"agree": 2, "disagree": 0}, "on_each_pair's_order": {"agree": 1, "disagree": 0}, "mean_difference": -0.375, "mean_absolute_difference_as_percent_of_the_mean_size": 43.6, "mean_absolute_difference_in_changes_between_members_as_percent_of_their_mean_size": 12.5}, "rev-vdW-DF2 against r²SCAN+rVV10": {"on_each_member's_sign": {"agree": 2, "disagree": 0}, "on_each_pair's_order": {"agree": 0, "disagree": 0, "too_close_to_tell": 1}, "mean_difference": -0.045, "mean_absolute_difference_as_percent_of_the_mean_size": 5.2, "mean_absolute_difference_in_changes_between_members_as_percent_of_their_mean_size": 62.5}, "HSE06 against r²SCAN+rVV10": {"on_each_member's_sign": {"agree": 2, "disagree": 0}, "on_each_pair's_order": {"agree": 1, "disagree": 0}, "mean_difference": -0.14, "mean_absolute_difference_as_percent_of_the_mean_size": 16.3, "mean_absolute_difference_in_changes_between_members_as_percent_of_their_mean_size": 25.0}}}]}